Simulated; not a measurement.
{"material": "R-3m Bi₄Se₃(0001) on P6₃mc ZnS(0001)A [4H polytype]", "family": "metals on semiconductors and insulators", "design": {"substrate": "ZnS P6_3mc", "film": "Bi4Se3", "fit": 1}, "method": "One abrupt interface between two stoichiometric slabs in vacuum, at 0 K, with the film strained to the substrate. Indices are on the axes of each space group's standard setting. Each crystal was relaxed beforehand in r²SCAN+rVV10 in VASP. The learned potential PET-MAD ranked its faces and endings, and with D3 chose the arrangement, and but for magnetic metals and some other magnets set the film's thinning and inner displacements and each slab's far face, which DFT holds as they are. r²SCAN+rVV10 in our DFT code (PAW, 480 eV, dipole correction) relaxed up to 6 Å on each side of the interface, and the same atoms of each slab alone, for up to three pairs of endings. The values are those of the pair with the highest work of separation less the cost of its two cuts, which is the potential's less what the bare slabs gain in DFT. Band edges are those of the unstrained bulk crystals in HSE06, plus any spin–orbit shift from r²SCAN in VASP, lined up by the atoms' potentials in each slab's middle, and followed to the interface along any field there.", "check_against_measurements": {"summary": "The barriers were compared with published measurements on 249 pairs, whatever face was measured and with a pair's two barriers related by its measured gap, and were 0.45 eV off for electrons and 0.53 for holes (root mean square), with the largest misses on wide gaps. Their differences between two substrates under one metal beat predicting none, though for electrons only narrowly without the gaps of over 5 eV, but those between two metals on one substrate didn't: they were 0.44 eV off against 0.38, though 70% of those measured at 0.2 eV or more had the right sign. The works were compared with those of 62 pairs, mostly from liquid drops on ceramics or glass and then raised by 28% (the median by which the solid metals' calculated surface energies exceed their liquids' measured surface tensions), and were 0.76 J/m² too high on average, most of all on nitrides, SiC and diamond, and their differences were worse than predicting none (1.04 against 0.54 J/m²). The dipole is unchecked. Where two metals' barriers were calculated to differ by 0.65 eV or more, the measured difference was typically a third of that, so a ranking of metals is the calculation's, and may not hold in real contacts. The 25 electron barriers that were calculated at 0.6 eV or less, with 1.5 eV or more for holes, were 0.5 eV too low on average. About a fifth of the library was added after this comparison: most of its magnets, ordered alloys and semimetals, every crystal of over 24 atoms, and those with Pr, Nd or a noble gas. Eleven electron barriers with those metals, seven of them Cr's, were then 0.77 eV off, or 0.43 without Cr on BN, which was 2.2 eV too low. Three more were stopped unfinished.", "properties": {"electron barrier": {"bar": "missed, with an error in a change of substrate of 0.63 eV, against a bar of 0.40 and 1.31 for predicting no change", "least_change_taken_as_resolved": "0.65 eV"}, "hole barrier": {"bar": "missed, with an error in a change of substrate of 0.80 eV, against a bar of 0.40 and 1.71 for predicting no change", "least_change_taken_as_resolved": "0.8 eV"}}, "failed": {"a barrier's change between two metals on one substrate": "an error of 0.44 eV, against a bar of 0.40 and 0.38 for predicting no change", "work of separation": "an error in a change of 1.04 J/m², against a bar of 0.45 and 0.54 for predicting no change"}}, "warnings": ["Nothing tests how far the two crystals would react in time, or whether this interface could be grown. Other faces, endings or oxygen contents can give very different values."], "caution": "Some of these results are doubtful; see the notes after them.", "substrate": {"formula": "ZnS", "space_group": "P6_3mc", "lattice_lengths_A": [3.796, 3.796, 12.425], "face": "(0001)A", "cells_in_the_ending": 4, "outer_planes_before_relaxing": "S, Zn₄ at 2.3 Å", "on_the_relaxed_bare_face": "each element's outermost atom lies at a depth of 0.0 Å for S and 1.4 Å for Zn", "hse06_gap_eV": 3.44, "r2scan_rvv10_gap_without_spin_orbit_coupling_eV": 2.73, "spin_orbit_coupling_included": true, "bare_ionisation_energy_eV": 6.93, "bare_electron_affinity_eV": 3.48}, "film": {"formula": "Bi4Se3", "space_group": "R-3m", "lattice_lengths_A": [4.275, 4.275, 40.73], "face": "(0001)", "cells_in_the_ending": 1, "outer_planes_before_relaxing": "Se, Bi at 1.5 Å", "on_the_relaxed_bare_face": "each element's outermost atom lies at a depth of 0.0 Å for Se and 1.4 Å for Bi", "note": "The lattice lengths are the unstrained crystal's, and the bare levels the strained film's.", "bare_work_function_eV": 5.3}, "fit": "3 cells of Bi₄Se₃(0001) on 4 of ZnS(0001)A, with [1-100] along [11-20], in 49.9 Å² and 85 atoms; the film is strained by +2.5% and +2.5% in the plane and −4.2% along its normal", "values": {"electron_barrier_eV": 1.43, "hole_barrier_eV": 2.01, "work_of_separation_J_per_m2": 0.75, "shortest_distance_across_A": 2.46, "interface_dipole_eV": 0.38}, "standard_errors": {"electron_barrier_eV": 0.1, "hole_barrier_eV": 0.1, "interface_dipole_eV": 0.1}, "definitions": {"electron_barrier_eV": "The substrate's conduction edge less the Fermi level.", "hole_barrier_eV": "The Fermi level less the substrate's valence edge.", "work_of_separation_J_per_m2": "The energy to part the interface into two relaxed slabs, with the film still strained.", "shortest_distance_across_A": "The shortest distance between an atom of the substrate and one of the film.", "interface_dipole_eV": "How far joining raises the film's levels against the substrate's, from where a common vacuum level puts them.", "standard_errors": "Rough allowances for tied endings, a field in a slab, charge in r²SCAN's bands or a semimetal's gap on the k-mesh. They aren't statistical, and leave out the method's own error."}, "search": ["the learned potential PET-MAD, with D3's dispersion, relaxed 32 placings of 4 pairs of endings, and has a work of separation of 0.75 J/m² for this one", "ZnS(0001)A is made neutral by a partly filled outer plane, and ends, before relaxing and in 4 cells of its face, in S, Zn₄ at 2.3 Å", "Bi₄Se₃ ends, before relaxing and in one cell of its face, in Se, Bi at 1.5 Å", "this ZnS is the 4H polytype, with four planes of anions to a repeat"], "other_endings": ["in the same DFT with ZnS ending in another arrangement of the same planes, which ranks 0.04 J/m² behind: electron barrier 1.41 eV, hole barrier 2.04 eV, dipole +0.38 eV and work of separation 0.76 J/m², with a bare ionisation energy of 6.96 eV for ZnS and Se–Zn nearest across (its joined cell's furthest atom, of Se, moved 0.67 Å; less sure, for a rearranged bare slab)", "in the same DFT with ZnS ending in another arrangement of the same planes and Bi₄Se₃ ending in Bi, Bi at 1.7 Å, which ranks 0.49 J/m² behind: electron barrier 0.78 eV, hole barrier 2.66 eV, dipole +0.29 eV and work of separation 0.31 J/m², with a bare ionisation energy of 6.96 eV for ZnS, a bare work function of 4.59 eV for Bi₄Se₃ and Bi–S nearest across (its joined cell's furthest atom, of Bi, moved 1.18 Å; less sure, for a rearranged bare slab)"], "bonding": "shortest distance across 2.46 Å (Se–Zn, the film's atom first); contacts within 1.17 times their covalent radii and 0.7 Å of both atoms' shortest: Se–Zn 6.0 per nm² at 2.46–2.48 Å, Bi–S 6.0 per nm² at 2.74–2.89 Å", "structure": {"cell_A": [[7.592, 0.0, 0.0], [-3.796, 6.575, 0.0], [0.0, 0.0, 50.4]], "symbols": "S S S Zn Zn Zn Zn S S S S Zn Zn Zn Zn S S S S Zn Zn Zn Zn S S S S Zn Zn Zn Zn S S S S Zn Zn Zn Zn S S S S Zn Zn Zn Zn S S S S Zn Zn Zn Zn S S S S Zn Zn Zn Zn S Bi Bi Se Bi Se Bi Se Bi Bi Se Bi Se Bi Se Bi Bi Se Bi Se Bi Se", "substrate_atoms": 64, "positions_from_the_learned_potential_A": [[1.86, 5.5, 7.36], [3.79, 2.16, 7.35], [-1.86, 5.51, 7.36], [3.79, 6.14, 8.29], [5.31, 3.52, 8.29], [3.8, 0.01, 8.23], [2.28, 3.52, 8.29], [-0.0, 0.02, 10.55], [-1.89, 3.28, 10.55], [3.8, 0.0, 10.58], [1.88, 3.28, 10.55], [5.68, 1.09, 11.34], [3.79, 4.39, 11.35], [1.91, 1.09, 11.34], [-0.0, 4.41, 11.34], [5.69, 1.1, 13.67], [3.8, 4.38, 13.67], [1.9, 1.1, 13.67], [0.0, 4.38, 13.67], [0.0, 0.0, 14.45], [-1.9, 3.29, 14.45], [0.0, 6.57, 14.45], [1.9, 3.29, 14.45], [0.0, 0.0, 16.77], [-1.9, 3.29, 16.77], [0.0, 6.57, 16.77], [1.9, 3.29, 16.77], [1.9, 5.48, 17.55], [3.8, 2.19, 17.55], [-1.9, 5.48, 17.55], [0.0, 2.19, 17.55], [1.9, 5.48, 19.88], [3.8, 2.19, 19.88], [-1.9, 5.48, 19.88], [0.0, 2.19, 19.88], [0.0, 0.0, 20.66], [-1.9, 3.29, 20.66], [0.0, 6.57, 20.66], [1.9, 3.29, 20.66], [0.0, 0.0, 22.98], [-1.9, 3.29, 22.98], [0.0, 6.57, 22.98], [1.9, 3.29, 22.98], [5.69, 1.1, 23.76], [3.8, 4.38, 23.76], [1.9, 1.1, 23.76], [0.0, 4.38, 23.76], [5.67, 1.12, 26.1], [3.8, 4.38, 26.09], [1.88, 1.06, 26.1], [0.03, 4.38, 26.1], [3.76, 6.57, 26.85], [-1.88, 3.32, 26.85], [0.0, 6.57, 26.88], [1.92, 3.25, 26.85], [3.69, 6.55, 29.19], [-1.85, 3.37, 29.19], [0.0, 6.57, 29.22], [1.97, 3.19, 29.18], [1.84, 5.37, 29.98], [3.91, 2.18, 29.98], [-1.95, 5.57, 29.97], [0.0, 2.18, 29.89], [0.05, 2.15, 32.21], [5.08, 2.16, 43.05], [3.82, 4.36, 41.36], [2.55, 6.54, 38.91], [5.08, 2.16, 37.46], [0.02, 2.16, 35.94], [6.49, 0.14, 33.79], [4.6, 2.16, 32.38], [1.29, 4.36, 43.05], [0.02, 6.55, 41.36], [2.55, 2.16, 38.91], [1.28, 4.35, 37.46], [3.78, 4.34, 35.57], [2.38, 2.15, 33.85], [1.55, 4.78, 32.37], [-2.51, 6.55, 43.05], [0.02, 2.16, 41.36], [-1.25, 4.35, 38.91], [-2.52, 6.54, 37.46], [3.83, 0.01, 35.58], [-1.1, 4.12, 33.73], [-2.24, 6.11, 32.37]], "relaxed_positions_A": [[1.86, 5.5, 7.36], [3.79, 2.16, 7.35], [-1.86, 5.51, 7.36], [3.79, 6.14, 8.29], [5.31, 3.52, 8.29], [3.8, 0.01, 8.23], [2.28, 3.52, 8.29], [-0.0, 0.02, 10.55], [-1.89, 3.28, 10.55], [3.8, 0.0, 10.58], [1.88, 3.28, 10.55], [5.68, 1.09, 11.34], [3.79, 4.39, 11.35], [1.91, 1.09, 11.34], [-0.0, 4.41, 11.34], [5.69, 1.1, 13.67], [3.8, 4.38, 13.67], [1.9, 1.1, 13.67], [0.0, 4.38, 13.67], [0.0, 0.0, 14.45], [-1.9, 3.29, 14.45], [0.0, 6.57, 14.45], [1.9, 3.29, 14.45], [0.0, 0.0, 16.77], [-1.9, 3.29, 16.77], [0.0, 6.57, 16.77], [1.9, 3.29, 16.77], [1.9, 5.48, 17.55], [3.8, 2.19, 17.55], [-1.9, 5.48, 17.55], [0.0, 2.19, 17.55], [1.9, 5.48, 19.88], [3.8, 2.19, 19.88], [-1.9, 5.48, 19.88], [0.0, 2.19, 19.88], [0.0, 0.0, 20.66], [-1.9, 3.29, 20.66], [0.0, 6.57, 20.66], [1.9, 3.29, 20.66], [0.0, 0.0, 22.98], [-1.9, 3.29, 22.98], [0.0, 6.57, 22.98], [1.9, 3.29, 22.98], [5.69, 1.1, 23.76], [3.8, 4.38, 23.76], [1.9, 1.1, 23.76], [0.0, 4.38, 23.76], [5.67, 1.12, 26.09], [3.8, 4.38, 26.09], [1.88, 1.06, 26.09], [0.03, 4.38, 26.1], [3.76, 6.57, 26.86], [-1.88, 3.32, 26.86], [-0.0, 6.57, 26.89], [1.92, 3.25, 26.86], [3.69, 6.56, 29.18], [-1.85, 3.37, 29.19], [-0.01, 6.57, 29.22], [1.96, 3.2, 29.18], [1.83, 5.38, 29.98], [3.91, 2.19, 29.99], [-1.96, 5.57, 29.97], [0.0, 2.18, 29.93], [0.07, 2.14, 32.23], [5.08, 2.17, 43.09], [3.82, 4.37, 41.4], [2.55, 6.55, 38.95], [5.08, 2.17, 37.5], [0.02, 2.17, 35.95], [6.5, 0.13, 33.8], [4.58, 2.15, 32.38], [1.29, 4.37, 43.09], [0.02, 6.56, 41.4], [2.55, 2.17, 38.95], [1.28, 4.36, 37.5], [3.78, 4.33, 35.55], [2.42, 2.16, 33.92], [1.55, 4.8, 32.36], [-2.51, 6.56, 43.09], [0.02, 2.17, 41.4], [-1.25, 4.36, 38.95], [-2.52, 6.55, 37.5], [3.83, 0.03, 35.56], [-1.11, 4.12, 33.72], [-2.23, 6.1, 32.36]], "largest_force_eV_per_A": 0.024}, "notes_on_the_results": {"known_limit": "Against measurements of liquid metals on crystals with a gap, this method's works of separation did worse than predicting no change. They are those of ideal, clean faces, and can be many times the measured ones, above all on diamond, SiC and nitrides. ", "warnings": ["ZnS's bare levels, and so the dipole, are those of its partly filled plane, and may be far from a real surface's. So may the line-up, where the crystals hardly bond.", "Bi₄Se₃ has few states at its Fermi level, which its faces, strain or doping can therefore move, and it's calculated without spin–orbit coupling. On this k-mesh its slab shows a gap of 0.21 eV, within which that level is unsure, and the standard errors allow half of it.", "Alone, the slab of ZnS has rearranged, moving an atom of S by 2.3 Å. Its bare levels are that slab's, and the work is measured against it."]}, "run_times": ["structure search with the learned potential PET-MAD and D3 (85 atoms): 230 s on 16 vCPUs (Intel Xeon).", "r²SCAN+rVV10 potentials and edges of a bulk crystal in our DFT code (8 atoms): 7 s on 16 vCPUs (AMD EPYC).", "HSE06 band edges of a bulk crystal in our DFT code (8 atoms): 20 s on 16 vCPUs (Intel Xeon).", "r²SCAN+rVV10 relaxation of a slab in our DFT code, 7 runs (21 to 85 atoms): 69 to 945 s each on 16 vCPUs (Intel Xeon).", "r²SCAN+rVV10 single point of a slab in our DFT code, 5 runs (64 to 85 atoms): 172 to 413 s each on 60 vCPUs (AMD EPYC, Intel Xeon).", "r²SCAN+rVV10 single point of a slab in our DFT code, 2 runs (21 atoms): 101 to 109 s each on 16 vCPUs (Intel Xeon)."]}